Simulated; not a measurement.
{"material": "amorphous Al₅₀Ta₃₃Si₁₀Sr₇ oxide", "family": "silicate, aluminate and oxynitride glasses", "design": {"Al": 50, "Mg": 0, "Sr": 7, "La": 0, "Y": 0, "Sc": 0, "Ta": 33, "Ti": 0, "nitrogen": 0}, "nominal_atomic_percent": {"Al": 17.57, "Ta": 11.6, "Si": 3.52, "Sr": 2.46, "O": 64.85}, "method": "One small cell of this glass, which a learned potential quenched from the melt. r²SCAN in the DFT code relaxed the atoms without spin, in a cell whose volume the potential had set, and HSE06 was run on the result. A gap lies between a cell's highest filled and lowest empty levels at Γ, so tail and defect states count. The formation energy is from the elements' crystals and O₂ and N₂ molecules, with no correction. The quench is many orders of magnitude faster than any real melt's, and the glass has no hydrogen or pores, so a deposited film may be denser or lighter. This composition may crystallise or unmix when it is really melted.", "check_against_measurements": "None of these values has been checked against measurements.", "atoms_in_the_cell": {"Al": 15, "O": 53, "Si": 3, "Sr": 2, "Ta": 9}, "shows_crystalline_order": false, "formation_energy_ev_per_atom": -3.072, "r2scan_gap_ev": 4.105, "hse06_gap_ev": 5.264, "relaxation": {"converged": true, "steps": 10, "energy_change_ev": -0.162, "largest_force_left_ev_per_angstrom": 0.021}, "structure_from_the_learned_potential": {"cubic_cell_side_angstrom": 10.38, "positions_angstrom": {"Al": [[4.357, 0.044, 2.381], [8.331, 7.965, 4.438], [5.706, 1.713, 9.217], [1.661, 0.229, 1.077], [0.076, 9.557, 6.12], [9.263, 6.762, 7.111], [2.488, 1.826, 6.037], [1.796, 5.878, 8.073], [7.883, 0.583, 4.967], [1.864, 9.937, 4.113], [1.767, 7.027, 5.74], [9.525, 9.363, 2.419], [5.509, 3.759, 6.835], [9.977, 2.0, 6.983], [2.113, 5.119, 1.302]], "O": [[4.554, 8.578, 5.909], [6.636, 8.005, 7.501], [8.906, 7.483, 8.704], [8.477, 9.641, 3.904], [1.727, 3.791, 0.237], [2.854, 4.18, 2.571], [1.371, 2.052, 7.507], [5.885, 0.848, 2.399], [1.631, 9.232, 0.022], [7.138, 1.862, 0.006], [0.837, 10.02, 2.618], [1.025, 6.661, 9.415], [8.237, 1.868, 3.792], [6.644, 8.202, 0.066], [8.272, 5.371, 6.863], [6.944, 3.263, 5.956], [6.267, 0.106, 8.691], [0.622, 9.077, 7.732], [8.286, 4.747, 4.213], [3.697, 10.117, 4.053], [0.597, 5.713, 1.953], [6.803, 3.636, 2.044], [8.733, 0.302, 1.473], [1.215, 0.552, 5.405], [5.906, 3.27, 8.465], [9.145, 8.12, 5.979], [8.391, 5.784, 1.663], [2.522, 5.869, 4.718], [2.867, 6.971, 7.149], [9.63, 3.285, 5.863], [9.232, 2.385, 8.554], [3.907, 1.887, 9.456], [5.846, 6.011, 1.422], [3.205, 6.377, 0.857], [5.221, 4.771, 3.968], [3.061, 0.901, 1.704], [3.792, 0.703, 6.434], [2.526, 4.329, 8.243], [0.555, 6.205, 6.785], [9.191, 2.786, 1.14], [4.542, 7.415, 9.112], [9.595, 7.571, 3.261], [2.009, 2.901, 4.684], [4.48, 8.813, 1.726], [5.305, 5.529, 6.833], [9.746, 8.079, 0.971], [9.044, 9.945, 9.391], [0.848, 1.341, 10.273], [1.281, 8.519, 5.02], [9.162, 0.53, 6.274], [6.199, 0.187, 5.255], [6.936, 7.075, 3.946], [4.013, 3.262, 5.999]], "Si": [[9.701, 6.673, 1.889], [4.668, 10.155, 5.482], [8.252, 4.165, 5.767]], "Sr": [[7.529, 4.474, 10.038], [10.37, 3.461, 3.361]], "Ta": [[2.272, 2.72, 9.215], [9.258, 1.432, 10.178], [4.853, 7.243, 7.247], [7.356, 8.969, 8.968], [7.407, 1.845, 2.089], [3.374, 4.274, 4.353], [0.287, 8.382, 9.447], [4.768, 7.353, 0.648], [6.775, 5.399, 3.054]]}}, "structure_relaxed_by_dft": {"cubic_cell_side_angstrom": 10.38, "positions_angstrom": {"Al": [[4.362, 0.044, 2.361], [8.336, 7.987, 4.437], [5.723, 1.722, 9.18], [1.697, 0.217, 1.072], [0.072, 9.56, 6.128], [9.233, 6.772, 7.117], [2.513, 1.826, 6.035], [1.794, 5.891, 8.09], [7.876, 0.605, 4.969], [1.878, 9.915, 4.129], [1.758, 7.019, 5.774], [9.549, 9.378, 2.416], [5.521, 3.732, 6.808], [9.988, 2.016, 6.976], [2.091, 5.136, 1.324]], "O": [[4.589, 8.523, 5.879], [6.626, 7.96, 7.53], [8.902, 7.507, 8.7], [8.502, 9.661, 3.916], [1.722, 3.801, 0.253], [2.854, 4.2, 2.587], [1.375, 2.053, 7.505], [5.891, 0.85, 2.404], [1.623, 9.242, 0.012], [7.117, 1.832, 10.379], [0.879, 10.02, 2.62], [1.027, 6.664, 9.437], [8.228, 1.874, 3.777], [6.6, 8.272, 0.036], [8.264, 5.372, 6.844], [6.968, 3.234, 5.955], [6.261, 0.122, 8.633], [0.631, 9.066, 7.73], [8.286, 4.747, 4.213], [3.707, 10.102, 4.033], [0.557, 5.697, 1.965], [6.799, 3.632, 2.072], [8.797, 0.346, 1.501], [1.209, 0.545, 5.401], [5.93, 3.286, 8.446], [9.133, 8.133, 5.984], [8.35, 5.834, 1.684], [2.486, 5.825, 4.763], [2.869, 6.976, 7.172], [9.649, 3.305, 5.859], [9.266, 2.4, 8.562], [3.898, 1.937, 9.415], [5.812, 6.03, 1.441], [3.154, 6.426, 0.894], [5.24, 4.791, 3.979], [3.093, 0.934, 1.669], [3.77, 0.641, 6.425], [2.521, 4.328, 8.252], [0.535, 6.204, 6.813], [9.15, 2.819, 1.118], [4.591, 7.205, 9.111], [9.604, 7.596, 3.266], [2.033, 2.884, 4.666], [4.456, 8.834, 1.664], [5.312, 5.516, 6.742], [9.761, 8.084, 0.968], [9.052, 9.97, 9.413], [0.852, 1.355, 10.287], [1.282, 8.507, 5.039], [9.154, 0.543, 6.294], [6.198, 0.173, 5.264], [6.946, 7.075, 3.97], [4.023, 3.222, 5.996]], "Si": [[9.684, 6.697, 1.9], [4.668, 10.102, 5.481], [8.259, 4.162, 5.76]], "Sr": [[7.495, 4.453, 10.076], [10.361, 3.408, 3.363]], "Ta": [[2.248, 2.738, 9.216], [9.279, 1.451, 10.18], [4.871, 7.201, 7.238], [7.345, 8.993, 8.95], [7.396, 1.857, 2.077], [3.372, 4.269, 4.362], [0.281, 8.384, 9.436], [4.744, 7.335, 0.644], [6.775, 5.414, 3.073]]}}, "run_times": ["a learned potential's quench at 7 K/ps in LAMMPS, 4 melts to a run, 4 runs (398 atoms): 4,115 to 4,200 s each on 4 vCPUs (AMD EPYC).", "a learned potential's quench of 6 small cells in LAMMPS (77 atoms): 249 s on 4 vCPUs (AMD EPYC).", "r²SCAN relaxation, 6 runs (77 to 82 atoms): 47 to 96 s each on 16 vCPUs (AMD EPYC, Intel Xeon).", "r²SCAN single point, 6 runs (77 to 82 atoms): 8 to 11 s each on 16 vCPUs (AMD EPYC, Intel Xeon).", "HSE06 single point, 6 runs (77 to 82 atoms): 17 to 42 s each on 16 vCPUs (AMD EPYC, Intel Xeon)."]}